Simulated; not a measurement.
{"title": "Cl dissolved in TiAl₃, between its sites and at its vacancies", "series": ["Cl in intermetallic compounds, at vacancies", "Cl in intermetallic compounds, between the sites", "Light impurities in TiAl₃, at Al vacancies", "Light impurities in TiAl₃, at Ti vacancies", "Light impurities in TiAl₃, between the sites"], "method": "Plane-wave PAW DFT in VASP 6.6.1, in a neutral periodic cell of the ideal crystal, of fixed size, with no spin–orbit coupling. The supercells have no spin, though PBEsol tested the guest's main structures for a moment. The learned potentials PET-MAD-S 1.6 and PET-OMat-S 1.0 proposed structures and shaped the optimiser's steps, and give none of the values. r²SCAN relaxed them with quicker settings: a coarse 2×2×2 k-mesh, a smearing of 0.2 eV, a cutoff of 400 eV, and softer PAW datasets, some with fewer semicore shells. Those also gave the guest's force constants, by central differences with the host held still. Its final energies are single points at 500 eV, with the recommended or harder datasets, on a 5×5×4 mesh in the coarse mesh's density (Harris's energy), extrapolated from a smearing of 0.1 eV to none. For those each structure was given any symmetry that it had within 0.1 Å, and stretched to those datasets' lattice, which was relaxed at 800 eV. r²SCAN+rVV10, PBEsol and RPBE gave single points at those structures on the coarse mesh, stretched to each one's own lattice (for r²SCAN+rVV10 only to first order, by the pressure), and take r²SCAN's correction for the mesh and its force constants. Each relaxed its own gases and elements.", "search": "Each potential relaxed the guest from starts all over the crystal and within 2.8 Å of each vacancy, and shook the lowest forms. Forms with a neighbour of another element in the vacancy, and the guest at that neighbour's site, were also sought. r²SCAN screened the unlike low ones by single points, and relaxed the likeliest. A lower form can be missed, and the guest meets no other defect or guest. Twenty random cases were searched again, harder and from another seed but with the same potentials. They gave no lower interstitial, and one trap that was 0.04 eV lower. ", "definitions": "A solution energy is that of putting one guest atom in the crystal, in the lowest form found, and is positive where that costs energy. It's static unless it has the zero-point energies, of the guest and the gas alone. At a vacancy the guest may take the empty site or lie beside it, and the removed atom joins its own pure element (face-centred cubic Al; hexagonal close-packed Ti), so those energies are lower in a crystal that is poor in that element, and the sites are not for one equilibrium. A binding energy is that gained when an interstitial guest meets a vacancy that is already there. A solubility is the guests per host atom in equilibrium with 1 bar of each named gas, for an ideal gas and guests that don't meet. Above about −2 it only says how far the guest's activity must fall for the solution to be dilute, and any compound that the guest forms with the host would cap it. Values at a temperature count the guest's own harmonic vibrations and its equivalent places, but not the host's vibrations, expansion, melting or changes of phase, which can be worth a decade or two. A relaxation volume is the defect's swelling of the crystal at a fixed shape: the rise in the cell's pressure times its volume, over the bulk modulus for an even scaling of the perfect crystal. A free crystal's can differ much where the crystal is anisotropic or its atoms shift under pressure, and a small one even in sign. The strain energy is roughly what the even swelling would release, and hasn't been taken off.", "known_errors": "We found no sound measurement for this sort of guest and host, so these values are unchecked. In tests, a still finer mesh moved solution and binding energies by up to 0.07 eV (6%) in eight cases, harder datasets at 600 eV by up to 0.04 eV (1%) in six, and a self-consistent density moved five solution energies by up to 0.03 eV (1%). Seventeen metals' vacancies were within 3% of a second program's. The fine mesh's own correction can be 0.6 eV (20 to 60%), so the other methods, which borrow it, aren't wholly independent. The cell's size wasn't tested. Relaxation volumes come from the coarse mesh, and were up to 12% off for five interstitials, and probably about 20% for copper's vacancy, though one doubtful test gave 50%.", "host": {"name": "TiAl₃", "structure": "TiAl₃ type", "space_group": "I4/mmm (139)", "r²SCAN lattice constants, Å": [3.824, 3.824, 8.559], "r²SCAN bulk modulus, under a uniform stretch with no relaxation, GPa": 115, "supercell": "108 sites, about 11 Å or more from their images", "formation energy, eV per atom": {"r²SCAN": -0.44, "r²SCAN+rVV10": -0.44, "PBEsol": -0.4, "RPBE": -0.39}, "r²SCAN mean Bader charges, e": {"Ti": 0.91, "Al": -0.31}}, "forms": {"as an interstitial": {"solution energy, eV": {"from Cl₂ gas": {"static": {"r²SCAN": 3.68, "r²SCAN+rVV10": 3.54, "PBEsol": 3.21, "RPBE": 3.79}, "with zero-point energies": {"r²SCAN": 3.73, "r²SCAN+rVV10": 3.58, "PBEsol": 3.26, "RPBE": 3.83}}, "from HCl, leaving H₂": {"static": {"r²SCAN": 4.66, "r²SCAN+rVV10": 4.51, "PBEsol": 4.15, "RPBE": 4.7}, "with zero-point energies": {"r²SCAN": 4.67, "r²SCAN+rVV10": 4.52, "PBEsol": 4.16, "RPBE": 4.71}}}, "agreement": "r²SCAN, r²SCAN+rVV10, PBEsol and RPBE put the static solution energy from Cl₂ gas from 3.21 to 3.79 eV, a spread of 16% of r²SCAN's value.", "log₁₀ of the solubility in this form": {"under Cl₂": {"100 °C": {"r²SCAN": -55.1, "r²SCAN+rVV10": -53.1, "PBEsol": -48.8, "RPBE": -56.5}, "400 °C": {"r²SCAN": -32.7, "r²SCAN+rVV10": -31.6, "PBEsol": -29.2, "RPBE": -33.5}, "800 °C": {"r²SCAN": -22.3, "r²SCAN+rVV10": -21.6, "PBEsol": -20.1, "RPBE": -22.8}}, "under HCl and H₂": {"100 °C": {"r²SCAN": -68.4, "r²SCAN+rVV10": -66.3, "PBEsol": -61.6, "RPBE": -69.0}, "400 °C": {"r²SCAN": -40.3, "r²SCAN+rVV10": -39.1, "PBEsol": -36.5, "RPBE": -40.6}, "800 °C": {"r²SCAN": -27.1, "r²SCAN+rVV10": -26.4, "PBEsol": -24.8, "RPBE": -27.3}}}, "r²SCAN's lowest form": {"form": "The guest lies 1.37 Å from the nearest site, which is one of Al. Site with no atom of its own within 0.7 Å: Al (1.4 Å from the guest). An atom of Al (2.1 Å from the guest) lies off the sites, or shares one.", "guest's nearest atoms' distances, Å": {"Al": [2.09, 2.35, 2.35], "Ti": [2.29, 2.29]}, "guest's Bader charge, e": -1.48, "guest's Bader volume, Å³": 18.2, "quanta of the guest's vibrations, meV": [28, 47, 50], "relaxation volume, Å³": 24.8, "strain energy of the fixed cell, eV": 0.13, "atoms around the guest (x y z from it, Å)": "Al 0.00 0.00 -2.09; Ti 2.12 0.00 0.86; Ti -2.12 0.00 0.86; Al 0.00 2.04 1.16; Al 0.00 -2.04 1.16; Al 0.00 0.00 3.05; Al 1.96 1.94 -1.44; Al -1.96 1.94 -1.44; Al 1.96 -1.94 -1.44; Al -1.96 -1.94 -1.44"}}, "at the Al vacancy": {"site": "Al has 2 kinds of site, and its lowest vacancy found is on the Wyckoff site 2b with or without the guest.", "lone vacancy's formation energy, eV": {"r²SCAN": 2.55, "r²SCAN+rVV10": 2.61, "PBEsol": 2.56, "RPBE": 2.29}, "solution energy, with the making of the vacancy, eV": {"from Cl₂ gas": {"static": {"r²SCAN": 1.3, "r²SCAN+rVV10": 1.12, "PBEsol": 0.96, "RPBE": 1.56}, "with zero-point energies": {"r²SCAN": 1.33, "r²SCAN+rVV10": 1.14, "PBEsol": 0.98, "RPBE": 1.58}}, "from HCl, leaving H₂": {"static": {"r²SCAN": 2.28, "r²SCAN+rVV10": 2.09, "PBEsol": 1.89, "RPBE": 2.47}, "with zero-point energies": {"r²SCAN": 2.27, "r²SCAN+rVV10": 2.08, "PBEsol": 1.88, "RPBE": 2.46}}}, "binding energy, eV": {"static": {"r²SCAN": 4.93, "r²SCAN+rVV10": 5.03, "PBEsol": 4.82, "RPBE": 4.51}, "with zero-point energies": {"r²SCAN": 4.95, "r²SCAN+rVV10": 5.05, "PBEsol": 4.84, "RPBE": 4.54}}, "agreement": "r²SCAN, r²SCAN+rVV10, PBEsol and RPBE put the static binding energy from 4.51 to 5.03 eV, a spread of 11% of r²SCAN's value.", "log₁₀ of the vacancies per host atom that would trap half of the guests": {"100 °C": {"r²SCAN": -67.1, "r²SCAN+rVV10": -68.6, "PBEsol": -65.7, "RPBE": -61.6}, "400 °C": {"r²SCAN": -37.5, "r²SCAN+rVV10": -38.2, "PBEsol": -36.6, "RPBE": -34.4}, "800 °C": {"r²SCAN": -23.7, "r²SCAN+rVV10": -24.2, "PBEsol": -23.2, "RPBE": -21.8}}, "in r²SCAN": {"form": "The guest is on a site of Al, 0.0 Å from its centre.", "guest's nearest atoms' distances, Å": {"Ti": [2.55, 2.55, 2.55, 2.55], "Al": [2.99, 2.99, 2.99, 2.99, 2.99, 2.99, 2.99, 2.99]}, "guest's Bader charge, e": -1.01, "guest's Bader volume, Å³": 18.3, "quanta of the guest's vibrations, meV": [26, 26, 26], "relaxation volume, Å³": 1.4, "strain energy of the fixed cell, eV": 0.0, "atoms around the guest (x y z from it, Å)": "Ti -1.80 -1.80 0.00; Ti 1.80 1.80 0.00; Ti -1.80 1.80 0.00; Ti 1.80 -1.80 0.00; Al 0.00 -1.95 -2.27; Al 1.95 0.00 -2.27; Al -1.95 0.00 -2.27; Al 0.00 1.95 -2.27; Al -1.95 0.00 2.27; Al 1.95 0.00 2.27; Al 0.00 1.95 2.27; Al 0.00 -1.95 2.27"}}, "at the Ti vacancy": {"lone vacancy's formation energy, eV": {"r²SCAN": 2.73, "r²SCAN+rVV10": 2.78, "PBEsol": 2.59, "RPBE": 2.4}, "solution energy, with the making of the vacancy, eV": {"from Cl₂ gas": {"static": {"r²SCAN": 3.11, "r²SCAN+rVV10": 2.94, "PBEsol": 2.57, "RPBE": 3.12}, "with zero-point energies": {"r²SCAN": 3.14, "r²SCAN+rVV10": 2.96, "PBEsol": 2.6, "RPBE": 3.15}}, "from HCl, leaving H₂": {"static": {"r²SCAN": 4.09, "r²SCAN+rVV10": 3.91, "PBEsol": 3.51, "RPBE": 4.03}, "with zero-point energies": {"r²SCAN": 4.08, "r²SCAN+rVV10": 3.9, "PBEsol": 3.5, "RPBE": 4.03}}}, "binding energy, eV": {"static": {"r²SCAN": 3.3, "r²SCAN+rVV10": 3.38, "PBEsol": 3.23, "RPBE": 3.06}, "with zero-point energies": {"r²SCAN": 3.32, "r²SCAN+rVV10": 3.4, "PBEsol": 3.25, "RPBE": 3.09}}, "agreement": "r²SCAN, r²SCAN+rVV10, PBEsol and RPBE put the static binding energy from 3.06 to 3.38 eV, a spread of 10% of r²SCAN's value.", "log₁₀ of the vacancies per host atom that would trap half of the guests": {"100 °C": {"r²SCAN": -45.7, "r²SCAN+rVV10": -46.8, "PBEsol": -44.8, "RPBE": -42.6}, "400 °C": {"r²SCAN": -25.8, "r²SCAN+rVV10": -26.4, "PBEsol": -25.3, "RPBE": -24.1}, "800 °C": {"r²SCAN": -16.6, "r²SCAN+rVV10": -17.0, "PBEsol": -16.3, "RPBE": -15.5}}, "in r²SCAN": {"form": "The guest is on a site of Al, 0.17 Å from its centre. An atom of Al (3.0 Å from the guest) stands on a site of Ti.", "guest's nearest atoms' distances, Å": {"Ti": [2.42, 2.57, 2.57], "Al": [2.92, 2.92, 2.92, 2.92, 2.99, 3.03, 3.03, 3.03, 3.03]}, "guest's Bader charge, e": -1.0, "guest's Bader volume, Å³": 18.6, "quanta of the guest's vibrations, meV": [26, 27, 29], "relaxation volume, Å³": 3.9, "strain energy of the fixed cell, eV": 0.0, "atoms around the guest (x y z from it, Å)": "Ti -1.71 1.71 0.00; Ti -1.72 -1.91 0.00; Ti 1.91 1.72 0.00; Al -1.84 -0.11 -2.27; Al 0.11 1.84 -2.27; Al -1.84 -0.11 2.27; Al 0.11 1.84 2.27; Al 2.11 -2.11 0.00; Al 0.08 -2.05 -2.23; Al 2.05 -0.08 -2.23; Al 2.05 -0.08 2.23; Al 0.08 -2.05 2.23"}}}, "run_times": ["a perfect crystal, relaxed in r²SCAN in VASP, 4 runs (1 to 4 atoms): 50 to 917 s each on 32 vCPUs (AMD EPYC, Intel Xeon).", "a perfect crystal, relaxed in PBEsol in VASP, 3 runs (1 to 4 atoms): 27 to 326 s each on 32 vCPUs (AMD EPYC).", "a perfect crystal, relaxed in RPBE in VASP, 3 runs (1 to 4 atoms): 27 to 406 s each on 32 vCPUs (AMD EPYC).", "a perfect crystal, relaxed in r²SCAN+rVV10 in VASP, 3 runs (1 to 4 atoms): 52 to 873 s each on 32 vCPUs (AMD EPYC).", "a reference gas, relaxed in r²SCAN in VASP, with its vibrations, 3 runs (2 atoms): 197 to 272 s each on 16 vCPUs (AMD EPYC).", "a reference gas, relaxed in PBEsol in VASP, with its vibrations, 3 runs (2 atoms): 118 to 195 s each on 16 vCPUs (AMD EPYC).", "a reference gas, relaxed in RPBE in VASP, with its vibrations, 3 runs (2 atoms): 90 to 118 s each on 16 vCPUs (AMD EPYC).", "a reference gas, relaxed in r²SCAN+rVV10 in VASP, with its vibrations, 3 runs (2 atoms): 550 to 918 s each on 16 vCPUs (AMD EPYC).", "single points in r²SCAN and r²SCAN+rVV10 in VASP, with Bader charges by critic2, and r²SCAN's levels on the fine mesh, 11 runs (107 to 109 atoms): 2,389 to 4,860 s each on 32 vCPUs (AMD EPYC, Intel Xeon).", "a PBEsol single point in VASP, on the coarse mesh, 11 runs (107 to 109 atoms): 349 to 736 s each on 16 vCPUs (AMD EPYC, Intel Xeon).", "a RPBE single point in VASP, on the coarse mesh, 11 runs (107 to 109 atoms): 467 to 1,000 s each on 16 vCPUs (AMD EPYC, Intel Xeon).", "a search for forms and paths with the learned potential PET-MAD-S 1.6, which only proposes structures (109 atoms): 1,316 s on 8 vCPUs (AMD EPYC).", "a search for forms and paths with the learned potential PET-OMat-S 1.0, which only proposes structures (109 atoms): 951 s on 8 vCPUs (AMD EPYC).", "the choice of the next runs, with any further paths from the learned potential PET-MAD-S 1.6, 9 runs: 2 to 46 s each on 4 vCPUs (AMD EPYC).", "a r²SCAN single point in VASP, to screen a proposed structure, 38 runs (107 to 109 atoms): 339 to 1,035 s each on 16 vCPUs (AMD EPYC, Intel Xeon).", "a r²SCAN relaxation in VASP, with the guest's force constants, 8 runs (108 to 109 atoms): 1,079 to 10,345 s each on 32 vCPUs (AMD EPYC, Intel Xeon).", "a r²SCAN search for a saddle in VASP, with the guest's force constants and a descent to its ends, 11 runs (109 atoms): 940 to 5,300 s each on 32 vCPUs (AMD EPYC, Intel Xeon).", "a r²SCAN search for a saddle in VASP, from an elastic band, with the guest's force constants and a descent to its ends (109 atoms): 2,404 s on 32 vCPUs (Intel Xeon).", "PBEsol single points in VASP, with and without spin, 4 runs (108 to 109 atoms): 1,322 to 1,857 s each on 16 vCPUs (AMD EPYC, Intel Xeon).", "a search for single sites' forms with the learned potential PET-MAD-S 1.6, which only proposes structures, 2 runs (107 atoms): 213 to 386 s each on 4 vCPUs (AMD EPYC).", "a search for single sites' forms with the learned potential PET-OMat-S 1.0, which only proposes structures, 2 runs (107 atoms): 177 to 222 s each on 4 vCPUs (AMD EPYC).", "a r²SCAN relaxation in VASP, 3 runs (107 atoms): 594 to 617 s each on 32 vCPUs (AMD EPYC, Intel Xeon).", "a search for the guest's forms at a vacancy with the learned potential PET-MAD-S 1.6, which only proposes structures, 4 runs (108 atoms): 165 to 358 s each on 8 vCPUs (AMD EPYC, Intel Xeon).", "a search for the guest's forms at a vacancy with the learned potential PET-OMat-S 1.0, which only proposes structures, 2 runs (108 atoms): 142 to 168 s each on 8 vCPUs (AMD EPYC)."]}